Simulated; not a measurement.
{"material": "F-43m ZnSe(110) on P4₂/mnm SnO₂(100)", "family": "junctions of semiconductors and insulators", "design": {"substrate": "SnO2", "film": "ZnSe", "fit": 1}, "method": "One abrupt interface between two stoichiometric slabs in vacuum, at 0 K, with the film strained to the substrate. Indices are on the axes of each space group's standard setting. Each crystal was relaxed beforehand in r²SCAN+rVV10 in VASP. The learned potential PET-MAD ranked its faces and endings, and with D3 chose the arrangement, and but for magnetic metals and some other magnets set the film's thinning and inner displacements and each slab's far face, which DFT holds as they are. r²SCAN+rVV10 in our DFT code (PAW, 480 eV, dipole correction) relaxed up to 6 Å on each side of the interface, and the same atoms of each slab alone, for up to three pairs of endings. The values are those of the pair with the highest work of separation less the cost of its two cuts, which is the potential's less what the bare slabs gain in DFT. Band edges are those of the unstrained bulk crystals in HSE06, plus any spin–orbit shift from r²SCAN in VASP, lined up by the atoms' potentials in each slab's middle, and followed to the interface along any field there.", "check_against_measurements": {"summary": "The valence offsets were compared with published measurements on 103 pairs, whatever face was measured, and the conduction offsets on 40, many of them derived from measured gaps. They were 0.91 and 0.93 eV off (root mean square). Half of the valence offsets were within 0.38 eV, but 19 missed by over 1 eV, and the worst by 3.9 eV. Sorted afterwards, those with a face that is said to be made neutral by a partly filled plane, or with a warning of a field, did no better than predicting no change, and those with a gap of over 6 eV were about 1.2 eV off. The work and the dipole are unchecked. About a fifth of the library was added after this comparison: most of its magnets, ordered alloys and semimetals, every crystal of over 24 atoms, and those with Pr, Nd or a noble gas.", "properties": {"valence offset": {"bar": "missed, with a mean error in a change of 0.92 eV, against a bar of 0.35 and 1.76 for predicting no change", "least_change_taken_as_resolved": "0.95 eV"}, "conduction offset": {"bar": "missed, with a mean error in a change of 0.70 eV, against a bar of 0.35 and 1.42 for predicting no change", "least_change_taken_as_resolved": "0.95 eV"}}}, "known_limit": "Our DFT code often warns that a k-mesh, which is shifted off Γ, lacks the crystal's symmetry. For 107 bulk crystals with that warning, the HSE06 gaps were within 0.1 eV of VASP's. Its effect on the slabs is untested.", "warnings": ["Nothing tests how far the two crystals would react in time, or whether this interface could be grown. Other faces, endings or oxygen contents can give very different values."], "caution": "Some of these results are doubtful; see the notes after them.", "substrate": {"formula": "SnO2", "space_group": "P4_2/mnm", "lattice_lengths_A": [4.752, 4.752, 3.205], "face": "(100)", "cells_in_the_ending": 1, "outer_planes_before_relaxing": "O, Sn at 0.9 Å, O at 1.8 Å, O at 2.4 Å", "on_the_relaxed_bare_face": "each element's outermost atom lies at a depth of 0.0 Å for O and 1.0 Å for Sn", "hse06_gap_eV": 2.85, "r2scan_rvv10_gap_without_spin_orbit_coupling_eV": 1.75, "spin_orbit_coupling_included": true, "bare_ionisation_energy_eV": 9.28, "bare_electron_affinity_eV": 6.43}, "film": {"formula": "ZnSe", "space_group": "F-43m", "lattice_lengths_A": [5.645, 5.645, 5.645], "face": "(110)", "cells_in_the_ending": 1, "outer_planes_before_relaxing": "ZnSe, ZnSe at 2.0 Å", "on_the_relaxed_bare_face": "each element's outermost atom lies at a depth of 0.0 Å for Se and 0.6 Å for Zn", "note": "The lattice lengths are the unstrained crystal's, and the bare levels the strained film's.", "hse06_gap_eV": 2.34, "r2scan_rvv10_gap_without_spin_orbit_coupling_eV": 1.87, "spin_orbit_coupling_included": true, "bare_ionisation_energy_eV": 6.16, "bare_electron_affinity_eV": 3.82}, "fit": "2 cells of ZnSe(110) on 3 of SnO₂(100), with [001] along [01-1], in 45.7 Å² and 112 atoms; the film is strained by +3.1% and −1.7% in the plane and −0.5% along its normal", "values": {"valence_offset_eV": 2.65, "conduction_offset_eV": 2.14, "work_of_separation_J_per_m2": 0.47, "shortest_distance_across_A": 2.03, "interface_dipole_eV": -0.47, "alignment": "staggered (type II), with the lower conduction edge in SnO₂ and the higher valence edge in ZnSe"}, "standard_errors": {"valence_offset_eV": 0.2, "conduction_offset_eV": 0.2, "interface_dipole_eV": 0.2}, "definitions": {"valence_offset_eV": "The film's valence edge less the substrate's.", "conduction_offset_eV": "The film's conduction edge less the substrate's.", "work_of_separation_J_per_m2": "The energy to part the interface into two relaxed slabs, with the film still strained.", "shortest_distance_across_A": "The shortest distance between an atom of the substrate and one of the film.", "interface_dipole_eV": "How far joining raises the film's levels against the substrate's, from where a common vacuum level puts them.", "standard_errors": "Rough allowances for tied endings, a field in a slab, charge in r²SCAN's bands or a semimetal's gap on the k-mesh. They aren't statistical, and leave out the method's own error."}, "search": ["the learned potential PET-MAD, with D3's dispersion, relaxed 32 placings, and has a work of separation of 0.47 J/m² for this one", "SnO₂ ends, before relaxing and in one cell of its face, in O, Sn at 0.9 Å, O at 1.8 Å, O at 2.4 Å", "ZnSe ends, before relaxing and in one cell of its face, in ZnSe, ZnSe at 2.0 Å"], "other_endings": [], "bonding": "shortest distance across 2.03 Å (Zn–O, the film's atom first); contacts within 1.17 times their covalent radii and 0.7 Å of both atoms' shortest: Zn–O 4.4 per nm² at 2.03–2.08 Å, Se–Sn 2.2 per nm² at 2.79 Å", "structure": {"cell_A": [[3.205, 4.752, 0.0], [-6.41, 4.752, 0.0], [0.0, 0.0, 51.84]], "symbols": "O Sn O O Sn O O Sn O O Sn O O Sn O O Sn O O Sn O O Sn O O Sn O O Sn O O Sn O O Sn O O Sn O O Sn O O Sn O O Sn O O Sn O O Sn O O Sn O O Sn O O Sn O O Sn O O Sn O O Sn O Zn Se Zn Se Zn Se Zn Se Zn Se Zn Se Zn Se Zn Se Zn Se Zn Se Zn Se Zn Se Zn Se Zn Se Zn Se Zn Se Zn Se Zn Se Zn Se Zn Se", "substrate_atoms": 72, "positions_from_the_learned_potential_A": [[-3.21, 6.48, 6.72], [-1.6, 7.07, 7.75], [-3.2, 8.18, 8.61], [-1.6, 5.72, 9.27], [-3.21, 4.76, 10.16], [-4.81, 3.82, 11.06], [-3.2, 6.2, 11.62], [-1.6, 7.13, 12.53], [-3.2, 8.05, 13.45], [-1.6, 5.68, 13.98], [-3.2, 4.75, 14.9], [-4.81, 3.83, 15.83], [-3.2, 6.2, 16.36], [-1.6, 7.13, 17.28], [-3.2, 8.05, 18.2], [-1.6, 5.68, 18.73], [-3.2, 4.75, 19.66], [-4.8, 3.83, 20.59], [-3.2, 6.2, 21.12], [-1.58, 7.11, 22.0], [-3.17, 8.03, 22.91], [-1.57, 5.78, 23.6], [-3.24, 4.82, 24.34], [-4.8, 4.55, 25.58], [-0.0, 1.73, 6.72], [-4.81, 7.07, 7.75], [0.0, 3.43, 8.61], [-4.81, 5.72, 9.27], [-0.0, 0.01, 10.16], [1.6, 3.82, 11.06], [0.0, 1.45, 11.62], [1.6, 2.38, 12.53], [0.0, 3.3, 13.45], [-4.81, 5.68, 13.98], [0.0, 0.0, 14.9], [1.6, 3.83, 15.83], [-0.0, 1.45, 16.36], [1.6, 2.38, 17.28], [0.0, 3.3, 18.2], [-4.81, 5.68, 18.73], [0.0, 0.0, 19.66], [1.6, 3.85, 20.59], [-0.04, 1.46, 21.13], [1.58, 2.4, 22.0], [-0.03, 3.36, 22.97], [-4.85, 5.68, 23.35], [-3.19, 9.4, 24.37], [1.65, 3.57, 25.15], [-0.0, 6.48, 6.72], [-1.6, 2.32, 7.75], [-3.2, 3.43, 8.61], [1.6, 5.72, 9.27], [-0.0, 4.76, 10.16], [-1.6, 3.82, 11.06], [0.0, 6.2, 11.62], [-1.6, 2.38, 12.53], [-3.2, 3.3, 13.45], [1.6, 5.68, 13.98], [-0.0, 4.75, 14.9], [-1.6, 3.83, 15.83], [0.0, 6.2, 16.36], [-1.6, 2.38, 17.28], [-3.2, 3.3, 18.2], [1.6, 5.68, 18.73], [-0.0, 4.75, 19.66], [-1.61, 3.85, 20.61], [0.03, 6.17, 21.17], [-1.6, 2.39, 22.08], [-3.22, 3.3, 22.99], [1.62, 5.78, 23.71], [0.01, 4.69, 24.54], [-1.76, 4.09, 25.52], [-1.66, 1.78, 44.49], [-2.59, 3.88, 45.12], [1.33, 2.6, 43.07], [0.56, 4.96, 42.98], [-1.87, 1.43, 40.99], [0.57, 1.41, 41.03], [1.33, 2.61, 39.03], [0.56, 4.96, 39.03], [-1.88, 1.42, 37.04], [0.56, 1.4, 37.04], [1.33, 2.61, 35.05], [0.56, 4.96, 35.05], [-1.88, 1.42, 33.07], [0.56, 1.4, 33.07], [1.32, 2.54, 31.01], [0.57, 4.92, 31.11], [-1.78, 1.52, 29.26], [0.6, 1.44, 28.94], [1.6, 3.04, 27.13], [0.52, 5.22, 27.27], [-4.87, 4.16, 44.49], [0.61, 1.5, 45.12], [-1.88, 4.98, 43.07], [-2.65, 7.34, 42.98], [-5.08, 3.81, 40.99], [-2.64, 3.79, 41.03], [-1.88, 4.99, 39.03], [-2.65, 7.34, 39.03], [-5.08, 3.8, 37.04], [-2.65, 3.78, 37.04], [-1.88, 4.99, 35.05], [-2.65, 7.34, 35.05], [-5.08, 3.8, 33.07], [-2.65, 3.78, 33.07], [-1.87, 5.06, 31.11], [-2.66, 7.38, 31.09], [-1.95, 8.52, 28.99], [-2.72, 3.73, 29.28], [-1.85, 4.82, 27.39], [-2.58, 7.1, 27.18]], "relaxed_positions_A": [[-3.21, 6.48, 6.72], [-1.6, 7.07, 7.75], [-3.2, 8.18, 8.61], [-1.6, 5.72, 9.27], [-3.21, 4.76, 10.16], [-4.81, 3.82, 11.06], [-3.2, 6.2, 11.62], [-1.6, 7.13, 12.53], [-3.2, 8.05, 13.45], [-1.6, 5.68, 13.98], [-3.2, 4.75, 14.9], [-4.81, 3.83, 15.83], [-3.2, 6.2, 16.36], [-1.6, 7.13, 17.28], [-3.2, 8.05, 18.2], [-1.6, 5.68, 18.73], [-3.2, 4.75, 19.66], [-4.8, 3.82, 20.56], [-3.2, 6.2, 21.1], [-1.58, 7.11, 22.0], [-3.17, 8.05, 22.88], [-1.58, 5.79, 23.59], [-3.24, 4.82, 24.36], [-4.81, 4.53, 25.57], [-0.0, 1.73, 6.72], [-4.81, 7.07, 7.75], [0.0, 3.43, 8.61], [-4.81, 5.72, 9.27], [-0.0, 0.01, 10.16], [1.6, 3.82, 11.06], [0.0, 1.45, 11.62], [1.6, 2.38, 12.53], [0.0, 3.3, 13.45], [-4.81, 5.68, 13.98], [0.0, 0.0, 14.9], [1.6, 3.83, 15.83], [0.0, 1.45, 16.36], [1.6, 2.38, 17.28], [0.0, 3.3, 18.2], [-4.81, 5.68, 18.73], [0.0, 0.0, 19.66], [1.6, 3.83, 20.57], [-0.04, 1.46, 21.11], [1.58, 2.4, 22.0], [-0.03, 3.38, 22.93], [-4.85, 5.67, 23.35], [-3.2, 9.38, 24.37], [1.64, 3.53, 25.09], [-0.0, 6.48, 6.72], [-1.6, 2.32, 7.75], [-3.2, 3.43, 8.61], [1.6, 5.72, 9.27], [-0.0, 4.76, 10.16], [-1.6, 3.82, 11.06], [0.0, 6.2, 11.62], [-1.6, 2.38, 12.53], [-3.2, 3.3, 13.45], [1.6, 5.68, 13.98], [0.0, 4.75, 14.9], [-1.6, 3.83, 15.83], [0.0, 6.2, 16.36], [-1.6, 2.38, 17.28], [-3.2, 3.3, 18.2], [1.6, 5.68, 18.73], [0.0, 4.75, 19.66], [-1.61, 3.83, 20.59], [0.03, 6.18, 21.15], [-1.6, 2.39, 22.08], [-3.22, 3.32, 22.97], [1.63, 5.78, 23.69], [0.01, 4.68, 24.53], [-1.74, 4.03, 25.48], [-1.66, 1.77, 44.45], [-2.59, 3.87, 45.08], [1.33, 2.59, 43.03], [0.56, 4.95, 42.93], [-1.87, 1.42, 40.94], [0.56, 1.4, 40.98], [1.33, 2.6, 38.98], [0.56, 4.95, 38.98], [-1.88, 1.41, 37.0], [0.56, 1.39, 37.0], [1.33, 2.6, 35.01], [0.56, 4.95, 35.01], [-1.88, 1.41, 33.02], [0.56, 1.39, 33.02], [1.32, 2.52, 30.98], [0.56, 4.9, 31.07], [-1.76, 1.51, 29.27], [0.61, 1.41, 28.89], [1.57, 3.0, 27.11], [0.56, 5.24, 27.2], [-4.87, 4.14, 44.45], [0.61, 1.49, 45.08], [-1.88, 4.96, 43.03], [-2.65, 7.32, 42.93], [-5.08, 3.8, 40.94], [-2.64, 3.78, 40.98], [-1.88, 4.97, 38.98], [-2.65, 7.33, 38.98], [-5.08, 3.79, 37.0], [-2.65, 3.76, 37.0], [-1.88, 4.97, 35.01], [-2.65, 7.33, 35.01], [-5.08, 3.79, 33.02], [-2.65, 3.76, 33.02], [-1.88, 5.06, 31.09], [-2.66, 7.37, 31.03], [-1.93, 8.49, 28.92], [-2.71, 3.72, 29.23], [-1.8, 4.8, 27.36], [-2.59, 7.06, 27.09]], "largest_force_eV_per_A": 0.047}, "notes_on_the_results": {"warnings": ["In r²SCAN's narrower gaps the two crystals' bands overlap, so charge that passes between them may make the offsets too small."]}, "run_times": ["structure search with the learned potential PET-MAD and D3 (112 atoms): 327 s on 16 vCPUs (Intel Xeon).", "r²SCAN+rVV10 potentials and edges of a bulk crystal in our DFT code, 2 runs (2 to 6 atoms): 5 to 6 s each on 16 vCPUs (Intel Xeon).", "HSE06 band edges of a bulk crystal in our DFT code, 2 runs (2 to 6 atoms): 5 to 6 s each on 16 vCPUs (AMD EPYC).", "r²SCAN+rVV10 relaxation of a slab in our DFT code, 3 runs (40 to 112 atoms): 30 to 233 s each on 16 vCPUs (AMD EPYC, Intel Xeon).", "r²SCAN+rVV10 single point of a slab in our DFT code, 3 runs (40 to 112 atoms): 22 to 137 s each on 16 vCPUs (AMD EPYC)."]}